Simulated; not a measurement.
{"material": "P6₃mc MgTe(11-20) on F-43m BN(110)", "family": "junctions of semiconductors and insulators", "design": {"substrate": "BN F-43m", "film": "MgTe", "fit": 1}, "method": "One abrupt interface between two stoichiometric slabs in vacuum, at 0 K, with the film strained to the substrate. Indices are on the axes of each space group's standard setting. Each crystal was relaxed beforehand in r²SCAN+rVV10 in VASP. The learned potential PET-MAD ranked its faces and endings, and with D3 chose the arrangement, and but for magnetic metals and some other magnets set the film's thinning and inner displacements and each slab's far face, which DFT holds as they are. r²SCAN+rVV10 in our DFT code (PAW, 480 eV, dipole correction) relaxed up to 6 Å on each side of the interface, and the same atoms of each slab alone, for up to three pairs of endings. The values are those of the pair with the highest work of separation less the cost of its two cuts, which is the potential's less what the bare slabs gain in DFT. Band edges are those of the unstrained bulk crystals in HSE06, plus any spin–orbit shift from r²SCAN in VASP, lined up by the atoms' potentials in each slab's middle, and followed to the interface along any field there.", "check_against_measurements": {"summary": "The valence offsets were compared with published measurements on 103 pairs, whatever face was measured, and the conduction offsets on 40, many of them derived from measured gaps. They were 0.91 and 0.93 eV off (root mean square). Half of the valence offsets were within 0.38 eV, but 19 missed by over 1 eV, and the worst by 3.9 eV. Sorted afterwards, those with a face that is said to be made neutral by a partly filled plane, or with a warning of a field, did no better than predicting no change, and those with a gap of over 6 eV were about 1.2 eV off. The work and the dipole are unchecked. About a fifth of the library was added after this comparison: most of its magnets, ordered alloys and semimetals, every crystal of over 24 atoms, and those with Pr, Nd or a noble gas.", "properties": {"valence offset": {"bar": "missed, with a mean error in a change of 0.92 eV, against a bar of 0.35 and 1.76 for predicting no change", "least_change_taken_as_resolved": "0.95 eV"}, "conduction offset": {"bar": "missed, with a mean error in a change of 0.70 eV, against a bar of 0.35 and 1.42 for predicting no change", "least_change_taken_as_resolved": "0.95 eV"}}}, "known_limit": "Our DFT code often warns that a k-mesh, which is shifted off Γ, lacks the crystal's symmetry. For 107 bulk crystals with that warning, the HSE06 gaps were within 0.1 eV of VASP's. Its effect on the slabs is untested.", "warnings": ["Nothing tests how far the two crystals would react in time, or whether this interface could be grown. Other faces, endings or oxygen contents can give very different values."], "substrate": {"formula": "BN", "space_group": "F-43m", "lattice_lengths_A": [3.611, 3.611, 3.611], "face": "(110)", "cells_in_the_ending": 1, "outer_planes_before_relaxing": "BN, BN at 1.3 Å, BN at 2.6 Å", "on_the_relaxed_bare_face": "each element's outermost atom lies at a depth of 0.0 Å for N and 0.2 Å for B", "hse06_gap_eV": 5.79, "r2scan_rvv10_gap_without_spin_orbit_coupling_eV": 4.96, "spin_orbit_coupling_included": false, "bare_ionisation_energy_eV": 7.94, "bare_electron_affinity_eV": 2.15}, "film": {"formula": "MgTe", "space_group": "P6_3mc", "lattice_lengths_A": [4.554, 4.554, 7.436], "face": "(11-20)", "cells_in_the_ending": 1, "outer_planes_before_relaxing": "Mg₂Te₂, Mg₂Te₂ at 2.3 Å", "on_the_relaxed_bare_face": "each element's outermost atom lies at a depth of 0.0 Å for Te and 0.7 Å for Mg", "note": "The lattice lengths are the unstrained crystal's, and the bare levels the strained film's.", "hse06_gap_eV": 3.11, "r2scan_rvv10_gap_without_spin_orbit_coupling_eV": 3.15, "spin_orbit_coupling_included": true, "bare_ionisation_energy_eV": 6.09, "bare_electron_affinity_eV": 2.97}, "fit": "1 cell of MgTe(11-20) on 6 of BN(110), with [0001] along [001], in 55.3 Å² and 164 atoms; the film is strained by −2.9% and −2.9% in the plane and +3.1% along its normal", "values": {"valence_offset_eV": 2.04, "conduction_offset_eV": -0.64, "work_of_separation_J_per_m2": 0.25, "shortest_distance_across_A": 2.28, "interface_dipole_eV": 0.18, "alignment": "straddling (type I), with the lower conduction edge in MgTe and the higher valence edge in MgTe"}, "standard_errors": {}, "definitions": {"valence_offset_eV": "The film's valence edge less the substrate's.", "conduction_offset_eV": "The film's conduction edge less the substrate's.", "work_of_separation_J_per_m2": "The energy to part the interface into two relaxed slabs, with the film still strained.", "shortest_distance_across_A": "The shortest distance between an atom of the substrate and one of the film.", "interface_dipole_eV": "How far joining raises the film's levels against the substrate's, from where a common vacuum level puts them."}, "search": ["the learned potential PET-MAD, with D3's dispersion, relaxed 32 placings, and has a work of separation of 0.29 J/m² for this one", "BN ends, before relaxing and in one cell of its face, in BN, BN at 1.3 Å, BN at 2.6 Å", "MgTe ends, before relaxing and in one cell of its face, in Mg₂Te₂, Mg₂Te₂ at 2.3 Å"], "other_endings": [], "bonding": "shortest distance across 2.28 Å (Mg–N, the film's atom first); contacts within 1.17 times their covalent radii and 0.7 Å of both atoms' shortest: Mg–N 3.6 per nm² at 2.28 Å", "structure": {"cell_A": [[0.0, 7.221, 0.0], [-7.659, 0.0, 0.0], [0.0, 0.0, 46.08]], "symbols": "B N B N B N B N B N B N B N B N B N B N B N B N B N B N B N B N B N B N B N B N B N B N B N B N B N B N B N B N B N B N B N B N B N B N B N B N B N B N B N B N B N B N B N B N B N B N B N B N B N B N B N B N B N B N B N B N B N B N B N B N B N B N B N B N B N B N Mg Mg Te Te Mg Mg Te Te Mg Mg Te Te Mg Mg Te Te Mg Mg Te Te Mg Mg Te Te Mg Mg Te Te Mg Mg Te Te", "substrate_atoms": 132, "positions_from_the_learned_potential_A": [[-5.11, 3.42, 7.35], [-3.83, 2.76, 7.13], [-3.83, 1.8, 8.36], [-5.11, 0.92, 8.37], [-5.11, 7.22, 9.7], [-3.83, 2.71, 9.68], [-3.83, 1.81, 10.95], [-5.11, 0.9, 10.95], [-5.11, 3.61, 12.23], [-3.83, 2.71, 12.23], [-3.83, 1.81, 13.5], [-5.11, 0.9, 13.5], [-5.11, 0.0, 14.78], [-3.83, 2.71, 14.78], [-3.83, 1.81, 16.06], [-5.11, 0.9, 16.06], [-5.11, 7.22, 17.3], [-3.83, 2.71, 17.34], [-3.83, 1.8, 18.62], [-5.11, 0.93, 18.63], [-5.11, 7.05, 19.64], [-3.82, 2.73, 19.91], [-5.11, 7.03, 7.35], [-3.83, 6.38, 7.13], [-3.83, 5.41, 8.36], [-5.11, 4.53, 8.37], [-5.11, 3.61, 9.7], [-3.83, 6.32, 9.68], [-3.83, 5.42, 10.95], [-5.11, 4.51, 10.95], [-5.11, 7.22, 12.23], [-3.83, 6.32, 12.23], [-3.83, 5.42, 13.5], [-5.11, 4.51, 13.5], [-5.11, 3.61, 14.78], [-3.83, 6.32, 14.78], [-3.83, 5.42, 16.06], [-5.11, 4.51, 16.06], [-5.11, 3.61, 17.31], [-3.83, 6.32, 17.32], [-3.83, 5.43, 18.63], [-5.1, 4.54, 18.65], [-5.11, 3.45, 19.69], [-3.83, 6.42, 19.84], [-2.55, 3.42, 7.35], [-1.28, 2.76, 7.13], [-1.28, 1.8, 8.36], [-2.55, 0.92, 8.37], [-2.55, 7.22, 9.7], [-1.28, 2.71, 9.68], [-1.28, 1.81, 10.95], [-2.55, 0.9, 10.95], [-2.55, 3.61, 12.23], [-1.28, 2.71, 12.23], [-1.28, 1.81, 13.5], [-2.55, 0.9, 13.5], [-2.55, 0.0, 14.78], [-1.28, 2.71, 14.78], [-1.28, 1.81, 16.06], [-2.55, 0.9, 16.06], [-2.55, 7.22, 17.3], [-1.27, 2.71, 17.32], [-1.27, 1.82, 18.63], [-2.54, 0.93, 18.63], [-2.56, 7.05, 19.64], [-1.27, 2.82, 19.84], [-2.55, 7.03, 7.35], [-1.28, 6.38, 7.13], [-1.28, 5.41, 8.36], [-2.55, 4.53, 8.37], [-2.55, 3.61, 9.7], [-1.28, 6.32, 9.68], [-1.28, 5.42, 10.95], [-2.55, 4.51, 10.95], [-2.55, 7.22, 12.23], [-1.28, 6.32, 12.23], [-1.28, 5.42, 13.5], [-2.55, 4.51, 13.5], [-2.55, 3.61, 14.78], [-1.28, 6.32, 14.78], [-1.28, 5.42, 16.06], [-2.55, 4.51, 16.06], [-2.55, 3.61, 17.3], [-1.28, 6.32, 17.34], [-1.28, 5.41, 18.62], [-2.56, 4.54, 18.63], [-2.55, 3.44, 19.64], [-1.28, 6.34, 19.91], [-0.0, 3.42, 7.35], [-6.38, 2.76, 7.13], [-6.38, 1.8, 8.36], [-0.0, 0.92, 8.37], [-7.66, 7.22, 9.7], [-6.38, 2.71, 9.68], [-6.38, 1.81, 10.95], [-7.66, 0.9, 10.95], [0.0, 3.61, 12.23], [-6.38, 2.71, 12.23], [-6.38, 1.81, 13.5], [-7.66, 0.9, 13.5], [-7.66, 0.0, 14.78], [-6.38, 2.71, 14.78], [-6.38, 1.81, 16.06], [0.0, 0.9, 16.06], [-7.66, 7.22, 17.31], [-6.38, 2.71, 17.33], [-6.38, 1.81, 18.64], [-0.01, 0.93, 18.65], [-7.66, 7.06, 19.69], [-6.38, 2.78, 19.89], [-0.0, 7.03, 7.35], [-6.38, 6.38, 7.13], [-6.38, 5.41, 8.36], [-0.0, 4.53, 8.37], [-7.66, 3.61, 9.7], [-6.38, 6.32, 9.68], [-6.38, 5.42, 10.95], [-7.66, 4.51, 10.95], [0.0, 7.22, 12.23], [-6.38, 6.32, 12.23], [-6.38, 5.42, 13.5], [-7.66, 4.51, 13.5], [-7.66, 3.61, 14.78], [-6.38, 6.32, 14.78], [-6.38, 5.42, 16.06], [0.0, 4.51, 16.06], [-7.66, 3.61, 17.3], [-6.38, 6.32, 17.33], [-6.38, 5.42, 18.64], [-7.65, 4.54, 18.63], [-7.65, 3.44, 19.64], [-6.38, 6.39, 19.89], [-5.56, 5.98, 38.23], [-7.22, 2.36, 38.22], [-4.86, 1.26, 38.94], [-0.25, 4.87, 38.95], [-1.25, 5.56, 36.46], [-3.87, 1.95, 36.46], [-1.2, 1.14, 36.37], [-3.92, 4.75, 36.37], [-5.1, 5.63, 34.04], [-0.02, 2.02, 34.04], [-5.06, 1.16, 34.04], [-0.06, 4.77, 34.04], [-1.27, 5.63, 31.69], [-3.85, 2.02, 31.69], [-1.23, 1.16, 31.69], [-3.89, 4.77, 31.69], [-5.1, 5.63, 29.34], [-0.02, 2.02, 29.34], [-5.06, 1.16, 29.34], [-0.06, 4.77, 29.34], [-1.26, 5.58, 26.92], [-3.86, 1.97, 26.92], [-1.23, 1.12, 27.07], [-3.89, 4.73, 27.07], [-5.15, 5.62, 24.76], [-7.62, 2.01, 24.76], [-5.0, 1.15, 24.55], [-0.11, 4.76, 24.55], [-1.5, 5.76, 22.24], [-3.61, 2.15, 22.24], [-1.07, 1.16, 22.45], [-4.03, 4.76, 22.46]], "relaxed_positions_A": [[-5.11, 3.42, 7.35], [-3.83, 2.76, 7.13], [-3.83, 1.8, 8.36], [-5.11, 0.92, 8.37], [-5.11, 7.22, 9.7], [-3.83, 2.71, 9.68], [-3.83, 1.81, 10.95], [-5.11, 0.9, 10.95], [-5.11, 3.61, 12.23], [-3.83, 2.71, 12.23], [-3.83, 1.81, 13.5], [-5.11, 0.9, 13.5], [-5.11, 0.0, 14.78], [-3.83, 2.71, 14.78], [-3.83, 1.81, 16.06], [-5.11, 0.9, 16.06], [-5.11, 7.21, 17.31], [-3.83, 2.7, 17.33], [-3.83, 1.78, 18.63], [-5.12, 0.92, 18.63], [-5.13, 7.05, 19.65], [-3.8, 2.68, 19.87], [-5.11, 7.03, 7.35], [-3.83, 6.38, 7.13], [-3.83, 5.41, 8.36], [-5.11, 4.53, 8.37], [-5.11, 3.61, 9.7], [-3.83, 6.32, 9.68], [-3.83, 5.42, 10.95], [-5.11, 4.51, 10.95], [-5.11, 7.22, 12.23], [-3.83, 6.32, 12.23], [-3.83, 5.42, 13.5], [-5.11, 4.51, 13.5], [-5.11, 3.61, 14.78], [-3.83, 6.32, 14.78], [-3.83, 5.42, 16.06], [-5.11, 4.51, 16.06], [-5.11, 3.61, 17.34], [-3.83, 6.32, 17.32], [-3.84, 5.41, 18.64], [-5.1, 4.52, 18.66], [-5.09, 3.49, 19.84], [-3.84, 6.41, 19.83], [-2.55, 3.42, 7.35], [-1.28, 2.76, 7.13], [-1.28, 1.8, 8.36], [-2.55, 0.92, 8.37], [-2.55, 7.22, 9.7], [-1.28, 2.71, 9.68], [-1.28, 1.81, 10.95], [-2.55, 0.9, 10.95], [-2.55, 3.61, 12.23], [-1.28, 2.71, 12.23], [-1.28, 1.81, 13.5], [-2.55, 0.9, 13.5], [-2.55, 0.0, 14.78], [-1.28, 2.71, 14.78], [-1.28, 1.81, 16.06], [-2.55, 0.9, 16.06], [-2.55, 7.21, 17.31], [-1.27, 2.71, 17.32], [-1.27, 1.79, 18.64], [-2.54, 0.91, 18.61], [-2.56, 7.04, 19.64], [-1.27, 2.8, 19.83], [-2.55, 7.03, 7.35], [-1.28, 6.38, 7.13], [-1.28, 5.41, 8.36], [-2.55, 4.53, 8.37], [-2.55, 3.61, 9.7], [-1.28, 6.32, 9.68], [-1.28, 5.42, 10.95], [-2.55, 4.51, 10.95], [-2.55, 7.22, 12.23], [-1.28, 6.32, 12.23], [-1.28, 5.42, 13.5], [-2.55, 4.51, 13.5], [-2.55, 3.61, 14.78], [-1.28, 6.32, 14.78], [-1.28, 5.42, 16.06], [-2.55, 4.51, 16.06], [-2.56, 3.59, 17.31], [-1.27, 6.31, 17.33], [-1.28, 5.39, 18.63], [-2.57, 4.52, 18.61], [-2.54, 3.43, 19.64], [-1.31, 6.29, 19.87], [-0.0, 3.42, 7.35], [-6.38, 2.76, 7.13], [-6.38, 1.8, 8.36], [-0.0, 0.92, 8.37], [-7.66, 7.22, 9.7], [-6.38, 2.71, 9.68], [-6.38, 1.81, 10.95], [-7.66, 0.9, 10.95], [0.0, 3.61, 12.23], [-6.38, 2.71, 12.23], [-6.38, 1.81, 13.5], [-7.66, 0.9, 13.5], [-7.66, 0.0, 14.78], [-6.38, 2.71, 14.78], [-6.38, 1.81, 16.06], [0.0, 0.9, 16.06], [-7.65, 7.22, 17.34], [-6.38, 2.7, 17.33], [-6.39, 1.81, 18.68], [-0.01, 0.91, 18.66], [-7.68, 7.1, 19.84], [-6.38, 2.77, 19.9], [-0.0, 7.03, 7.35], [-6.38, 6.38, 7.13], [-6.38, 5.41, 8.36], [-0.0, 4.53, 8.37], [-7.66, 3.61, 9.7], [-6.38, 6.32, 9.68], [-6.38, 5.42, 10.95], [-7.66, 4.51, 10.95], [0.0, 7.22, 12.23], [-6.38, 6.32, 12.23], [-6.38, 5.42, 13.5], [-7.66, 4.51, 13.5], [-7.66, 3.61, 14.78], [-6.38, 6.32, 14.78], [-6.38, 5.42, 16.06], [0.0, 4.51, 16.06], [-7.65, 3.6, 17.31], [-6.38, 6.32, 17.33], [-6.38, 5.42, 18.68], [-7.65, 4.54, 18.62], [-7.63, 3.44, 19.65], [-6.39, 6.38, 19.9], [-5.55, 5.77, 38.0], [-7.21, 2.15, 37.99], [-4.85, 1.05, 38.71], [-0.24, 4.66, 38.71], [-1.24, 5.35, 36.23], [-3.86, 1.75, 36.23], [-1.19, 0.93, 36.14], [-3.91, 4.54, 36.14], [-5.09, 5.42, 33.81], [-0.01, 1.81, 33.81], [-5.05, 0.96, 33.81], [-0.05, 4.57, 33.81], [-1.26, 5.42, 31.46], [-3.84, 1.81, 31.46], [-1.22, 0.96, 31.46], [-3.88, 4.57, 31.46], [-5.09, 5.42, 29.11], [-0.01, 1.81, 29.11], [-5.05, 0.96, 29.11], [-0.05, 4.57, 29.11], [-1.31, 5.37, 26.74], [-3.79, 1.76, 26.74], [-1.15, 0.92, 26.77], [-3.95, 4.53, 26.77], [-5.32, 5.45, 24.54], [-7.44, 1.84, 24.54], [-4.84, 0.93, 24.3], [-0.26, 4.54, 24.29], [-1.67, 5.56, 22.01], [-3.43, 1.95, 22.01], [-0.84, 0.89, 22.2], [-4.26, 4.5, 22.2]], "largest_force_eV_per_A": 0.093}, "run_times": ["structure search with the learned potential PET-MAD and D3 (164 atoms): 780 s on 16 vCPUs (AMD EPYC).", "r²SCAN+rVV10 potentials and edges of a bulk crystal in our DFT code, 2 runs (2 to 4 atoms): 5 to 13 s each on 16 vCPUs (AMD EPYC).", "HSE06 band edges of a bulk crystal in our DFT code, 2 runs (2 to 4 atoms): 6 to 11 s each on 16 vCPUs (AMD EPYC).", "r²SCAN+rVV10 relaxation of a slab in our DFT code, 3 runs (32 to 164 atoms): 16 to 492 s each on 16 vCPUs (AMD EPYC).", "r²SCAN+rVV10 single point of a slab in our DFT code, 3 runs (32 to 164 atoms): 36 to 199 s each on 16 vCPUs (AMD EPYC, Intel Xeon)."]}